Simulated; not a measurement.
{"series": "Adsorption of compounds of Hf on fluorinated monoclinic HfO₂(-111), with 18.3 F per nm², beyond DFT", "what_changes": "the ligands", "about": "These values are gathered from the members' own records, and the series may have further members that aren't given here. A pair of members is compared in the methods that have both. The methods disagree on it if two put it in opposite orders, each by more than any stated margin, and it's otherwise too close to tell if one is within that margin. Signs are counted likewise. A percentage is null where the mean size is within the margin. Agreement between methods doesn't show that they're right.", "quantities": [{"quantity": "adsorption energy, in eV", "methods_and_checks": ["Plane-wave PAW DFT, with one adsorbate in a periodic slab's cell. A learned potential proposed the poses, r²SCAN+rVV10 relaxed the best, and the other functionals took its lowest structure, which they relaxed again on metals and left as it was elsewhere, so another form may be lower in them. Each value is for the lowest structure found in which the adsorbate stays whole, counted from the clean slab and the free adsorbate, and is negative for binding. A member that reacted in every start, or in effect in its lowest structure, is missing. Reactions weren't searched for and no barrier was calculated, so a member with no remark on a lower product may be only metastable too. Members can also differ in their cell, as each one's coverage shows, and unlike surfaces in their slab's thickness and in how fully they're ended. The methods beyond DFT are single points on r²SCAN+rVV10's structures. The RPA takes the whole slab and PBEsol's orbitals, and rSE adds renormalised single excitations. A CCSD(T)-corrected value is RPA+rSE's on the slab, or failing that r²SCAN+rVV10's, plus CCSD(T)'s difference from it on a capped cluster."], "members": [{"member": "HfCl4", "note": "0.8 per nm²; Cl bonded to the surface's Hf at 2.48 Å, with 1 Hf–Cl bond much stretched, with 3 Hf–F bonds of the slab opened; counted from a metastable form of the clean slab; in r²SCAN+rVV10 its class is unchecked against measurements; its own record has a doubt; in RPA+rSE its class is unchecked against measurements", "RPA+rSE": -1.57, "RPA": -1.45, "r²SCAN+rVV10": -1.52, "rev-vdW-DF2": -1.1, "RPBE-D3": -0.78, "HSE06-D3": -1.71, "ωB97M-V": -1.63}, {"member": "Hf(NMe2)4", "note": "0.8 per nm²; N bonded to the surface's Hf at 2.19 Å, with 2 Hf–O and 2 Hf–F bonds of the slab opened; counted from a metastable form of the clean slab; in r²SCAN+rVV10 its class is unchecked against measurements; in RPA+rSE its class is unchecked against measurements", "RPA+rSE": -2.66, "RPA": -2.38, "r²SCAN+rVV10": -2.59, "rev-vdW-DF2": -2.04, "RPBE-D3": -1.93, "HSE06-D3": -2.54, "ωB97M-V": -2.75}], "agreement": {"margin": 0.05, "all methods": {"on_each_member's_sign": {"agree": 2, "disagree": 0}, "on_each_pair's_order": {"agree": 1, "disagree": 0}}, "RPA against RPA+rSE": {"on_each_member's_sign": {"agree": 2, "disagree": 0}, "on_each_pair's_order": {"agree": 1, "disagree": 0}, "mean_difference": 0.2, "mean_absolute_difference_as_percent_of_the_mean_size": 9.5, "mean_absolute_difference_in_changes_between_members_as_percent_of_their_mean_size": 14.7}, "r²SCAN+rVV10 against RPA+rSE": {"on_each_member's_sign": {"agree": 2, "disagree": 0}, "on_each_pair's_order": {"agree": 1, "disagree": 0}, "mean_difference": 0.06, "mean_absolute_difference_as_percent_of_the_mean_size": 2.8, "mean_absolute_difference_in_changes_between_members_as_percent_of_their_mean_size": 1.8}, "rev-vdW-DF2 against RPA+rSE": {"on_each_member's_sign": {"agree": 2, "disagree": 0}, "on_each_pair's_order": {"agree": 1, "disagree": 0}, "mean_difference": 0.545, "mean_absolute_difference_as_percent_of_the_mean_size": 25.8, "mean_absolute_difference_in_changes_between_members_as_percent_of_their_mean_size": 13.8}, "RPBE-D3 against RPA+rSE": {"on_each_member's_sign": {"agree": 2, "disagree": 0}, "on_each_pair's_order": {"agree": 1, "disagree": 0}, "mean_difference": 0.76, "mean_absolute_difference_as_percent_of_the_mean_size": 35.9, "mean_absolute_difference_in_changes_between_members_as_percent_of_their_mean_size": 5.5}, "HSE06-D3 against RPA+rSE": {"on_each_member's_sign": {"agree": 2, "disagree": 0}, "on_each_pair's_order": {"agree": 1, "disagree": 0}, "mean_difference": -0.01, "mean_absolute_difference_as_percent_of_the_mean_size": 6.1, "mean_absolute_difference_in_changes_between_members_as_percent_of_their_mean_size": 23.9}, "ωB97M-V against RPA+rSE": {"on_each_member's_sign": {"agree": 2, "disagree": 0}, "on_each_pair's_order": {"agree": 1, "disagree": 0}, "mean_difference": -0.075, "mean_absolute_difference_as_percent_of_the_mean_size": 3.5, "mean_absolute_difference_in_changes_between_members_as_percent_of_their_mean_size": 2.8}}}]}